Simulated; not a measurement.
{"formula": "CaPdZnSn2", "space_group": "I-4m2", "property": "plasma frequency and Fermi velocity", "method": {"name": "r²SCAN", "program": "The DFT code and BoltzTraP2 26.3.1", "known_error": "In our tests on 28 metals, its plasma frequencies missed the measured ones by 13% in the median and were mostly too high, most of all in the magnets Fe and FeSn, at 1.7 and 2.6 times the measured."}, "notes": ["BoltzTraP2 interpolated the bands from 180 irreducible k-points. The sums over the Fermi surface are at 300 K, without spin–orbit coupling. The plasma frequency is Drude's, unscreened. All electrons are taken to have one mean free path λ, which isn't calculated. Correlations that make electrons heavier are left out."], "values": {"plasma_frequency_eV": 5.18, "rms_fermi_velocity_1e5_m_per_s": 8.15, "resistivity_times_mean_free_path_1e-16_ohm_m2": 15.5, "lowest_plasma_frequency_eV": 4.95, "highest_plasma_frequency_eV": 5.62, "resistivity_times_mean_free_path_along_best_axis_1e-16_ohm_m2": 12.6, "resistivity_times_mean_free_path_along_worst_axis_1e-16_ohm_m2": 17.4}, "structure": {"cell": {"a": 4.445, "c": 11.523}, "sites": [["Ca", "2a", 0, 0, 0], ["Pd", "2c", 0, 0.5, 0.25], ["Zn", "2d", 0, 0.5, 0.75], ["Sn", "4e", 0, 0, 0.3779]], "relaxed_in": "r²SCAN", "starting_structure": "a guess, made by putting other elements into a known structure and scaling its cell"}, "ground_state": {"method": "r²SCAN", "program": "dft", "energy_above_hull_meV_per_atom": 82, "magnetic_order": "none"}, "notes_on_the_results": {"notes": ["The plasma frequency is 4.95 eV in the ab plane and 5.62 along c, with a root mean square of 5.18. On their own k-mesh, these sums have 0.35 states per eV and atom at the Fermi level.", "The resistivity times λ is 17.4 × 10⁻¹⁶ Ω m² in the ab plane and 12.6 along c, with a harmonic mean of 15.5."]}, "run_times": {"this_property": ["r²SCAN single point with band energies, 3 runs (5 atoms, 400 k-points): from 16 s (bands at 87 k-points) to 33 s (bands at 320 k-points) on 4 vCPUs (AMD EPYC), summing to 69 s.", "BoltzTraP2, band interpolation and Boltzmann transport, 2 runs (5 atoms, 3 bands): 8 s (180 irreducible k-points) and 10 s (87 irreducible k-points) on 4 vCPUs (AMD EPYC).", "Together these used 5.8 vCPU-minutes."]}}